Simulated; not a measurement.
{"series": "On HfF₄(100), one Hf atom takes one PEt₃ after another", "what_changes": "their number", "about": "These values are gathered from the members' own records, and the series may have further members that aren't given here. A pair of members is compared in the methods that have both. The methods disagree on it if two put it in opposite orders, each by more than any stated margin, and it's otherwise too close to tell if one is within that margin. Signs are counted likewise. A percentage is null where the mean size is within the margin. Agreement between methods doesn't show that they're right.", "quantities": [{"quantity": "the energy of the whole removal from this site, in eV", "methods_and_checks": ["A model of a step in thermal atomic layer etching. Materials and reagents are varied systematically, so this pair needn't be a known or workable etch. Each value is the energy of its equation's right side less the left, so a large positive one is a very unfavourable step. What isn't in square brackets is a gas. Each gas is the one written molecule, though some would condense or form dimers, as those of Al and Ga do strongly. Plane-wave PAW DFT, with no zero-point terms. Learned potentials proposed the structures, r²SCAN+rVV10 converged them, and any other method is a single point on those. RPBE has no dispersion term, so can put a state that dispersion binds, as it does a large adsorbed molecule, far too high. This sort of step hasn't been checked against measurements on surfaces. With two or more ligands on the atom, one search alone can miss a far lower form. "], "members": [{"member": "1", "note": "[surface] + PEt₃ → [vacancy] + HfF₄(PEt₃).", "r²SCAN+rVV10": 2.58, "HSE06-D3(BJ)": 2.18, "rev-vdW-DF2": 1.78, "RPBE": 0.24, "ωB97M-V": 2.67}, {"member": "2", "note": "[surface] + 2 PEt₃ → [vacancy] + HfF₄(PEt₃)₂.", "r²SCAN+rVV10": 1.69, "HSE06-D3(BJ)": 1.31, "rev-vdW-DF2": 1.03, "RPBE": 0.12, "ωB97M-V": 1.79}], "agreement": {"margin": 0.03, "all methods but RPBE": {"on_each_member's_sign": {"agree": 2, "disagree": 0}, "on_each_pair's_order": {"agree": 1, "disagree": 0}}, "all methods": {"on_each_member's_sign": {"agree": 2, "disagree": 0}, "on_each_pair's_order": {"agree": 1, "disagree": 0}}, "HSE06-D3(BJ) against r²SCAN+rVV10": {"on_each_member's_sign": {"agree": 2, "disagree": 0}, "on_each_pair's_order": {"agree": 1, "disagree": 0}, "mean_difference": -0.39, "mean_absolute_difference_as_percent_of_the_mean_size": 18.3, "mean_absolute_difference_in_changes_between_members_as_percent_of_their_mean_size": 2.2}, "rev-vdW-DF2 against r²SCAN+rVV10": {"on_each_member's_sign": {"agree": 2, "disagree": 0}, "on_each_pair's_order": {"agree": 1, "disagree": 0}, "mean_difference": -0.73, "mean_absolute_difference_as_percent_of_the_mean_size": 34.2, "mean_absolute_difference_in_changes_between_members_as_percent_of_their_mean_size": 15.7}, "ωB97M-V against r²SCAN+rVV10": {"on_each_member's_sign": {"agree": 2, "disagree": 0}, "on_each_pair's_order": {"agree": 1, "disagree": 0}, "mean_difference": 0.095, "mean_absolute_difference_as_percent_of_the_mean_size": 4.4, "mean_absolute_difference_in_changes_between_members_as_percent_of_their_mean_size": 1.1}, "RPBE against r²SCAN+rVV10": {"on_each_member's_sign": {"agree": 2, "disagree": 0}, "on_each_pair's_order": {"agree": 1, "disagree": 0}, "mean_difference": -1.95, "mean_absolute_difference_as_percent_of_the_mean_size": 91.6, "mean_absolute_difference_in_changes_between_members_as_percent_of_their_mean_size": 86.5}}}, {"quantity": "the energy of the whole removal from the bulk crystal, in eV", "methods_and_checks": ["A model of a step in thermal atomic layer etching. Materials and reagents are varied systematically, so this pair needn't be a known or workable etch. Each value is the energy of its equation's right side less the left, so a large positive one is a very unfavourable step. What isn't in square brackets is a gas. Each gas is the one written molecule, though some would condense or form dimers, as those of Al and Ga do strongly. Plane-wave PAW DFT, with no zero-point terms. Learned potentials proposed the structures, r²SCAN+rVV10 converged them, and any other method is a single point on those. RPBE has no dispersion term, so can put a state that dispersion binds, as it does a large adsorbed molecule, far too high. This sort of step hasn't been checked against measurements on surfaces. With two or more ligands on the atom, one search alone can miss a far lower form. "], "members": [{"member": "1", "note": "[Hf's share of the crystal] + PEt₃ → HfF₄(PEt₃).", "r²SCAN+rVV10": 1.66, "HSE06-D3(BJ)": 1.34, "rev-vdW-DF2": 1.07, "RPBE": -0.08, "ωB97M-V": 1.76}, {"member": "2", "note": "[Hf's share of the crystal] + 2 PEt₃ → HfF₄(PEt₃)₂.", "r²SCAN+rVV10": 0.77, "HSE06-D3(BJ)": 0.46, "rev-vdW-DF2": 0.32, "RPBE": -0.2, "ωB97M-V": 0.87}], "agreement": {"margin": 0.03, "all methods but RPBE": {"on_each_member's_sign": {"agree": 2, "disagree": 0}, "on_each_pair's_order": {"agree": 1, "disagree": 0}}, "all methods": {"on_each_member's_sign": {"agree": 0, "disagree": 2}, "on_each_pair's_order": {"agree": 1, "disagree": 0}}, "HSE06-D3(BJ) against r²SCAN+rVV10": {"on_each_member's_sign": {"agree": 2, "disagree": 0}, "on_each_pair's_order": {"agree": 1, "disagree": 0}, "mean_difference": -0.315, "mean_absolute_difference_as_percent_of_the_mean_size": 25.9, "mean_absolute_difference_in_changes_between_members_as_percent_of_their_mean_size": 1.1}, "rev-vdW-DF2 against r²SCAN+rVV10": {"on_each_member's_sign": {"agree": 2, "disagree": 0}, "on_each_pair's_order": {"agree": 1, "disagree": 0}, "mean_difference": -0.52, "mean_absolute_difference_as_percent_of_the_mean_size": 42.8, "mean_absolute_difference_in_changes_between_members_as_percent_of_their_mean_size": 15.7}, "ωB97M-V against r²SCAN+rVV10": {"on_each_member's_sign": {"agree": 2, "disagree": 0}, "on_each_pair's_order": {"agree": 1, "disagree": 0}, "mean_difference": 0.1, "mean_absolute_difference_as_percent_of_the_mean_size": 8.2, "mean_absolute_difference_in_changes_between_members_as_percent_of_their_mean_size": 0.0}, "RPBE against r²SCAN+rVV10": {"on_each_member's_sign": {"agree": 0, "disagree": 2}, "on_each_pair's_order": {"agree": 1, "disagree": 0}, "mean_difference": -1.35, "mean_absolute_difference_as_percent_of_the_mean_size": 111.5, "mean_absolute_difference_in_changes_between_members_as_percent_of_their_mean_size": 86.5}}}]}